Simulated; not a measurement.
{"property": "migration barrier, by several methods", "host": "SiGe", "host_structure": "ordered zinc-blende", "defect": "interstitial P", "charge": -1, "unpaired_electrons": 0, "definition": "The highest point of the lowest path that was found on which the guest can travel without end in at least one direction, counted from the defect's lowest form (a form is a relaxed local minimum), at a fixed charge and spin. As for diffusion in equilibrium, the path needn't pass through that form, though a guest that starts there has to get out of it first. The guest may take a host atom's site while that atom stays beside it (within 3.3 Å for the lowest form, unless the path has a lower one, and about 4.7 Å on the way, or 0.3 Å more in the larger cell). It leaves out the energy to form the defect, and any trapping at others. That path is r²SCAN's, for travel in all three dimensions. A rough first look in r²SCAN tried the charges +3, +1, 0 and −1. This one was taken as the lowest of those over part of the gap. It needn't be the stable one at a given Fermi level.", "in_every_method": "The structures are r²SCAN's, in fixed supercells on the host's r²SCAN lattice, and the other methods' values are at those. A method shares the doubts of those that it builds on. There is no zero-point, thermal or spin–orbit term, and the two functionals have no added dispersion term. The values are for supercells with no spin polarisation, and a state with opposite moments on two parts of the defect can be lower. A charged cell has a uniform background, and no correction, which would nearly cancel in a barrier.", "check_against_measurements": "The measured barriers were of guests and vacancies, mostly in silicon, all under 2.1 eV, and none of a halogen. RPA+ and CCSD(T) came no nearer than r²SCAN. The search can miss a lower form or path, which no later method would mend, and a measured barrier can include trapping or be along a harder direction.", "methods": [{"method": "r²SCAN", "program": "dft", "how": "Plane-wave PAW DFT, on the host's r²SCAN lattice, with the supercell fixed and all atoms free. Forms were relaxed from many starts and joined by climbing-image elastic bands, in r²SCAN at 420 eV, in 64 sites with 2×2×2 k-points. The search then went on from its low forms and hops in 216 sites with one mean-value k-point. In all it took 105 relaxations and 74 bands in r²SCAN. r²SCAN's barrier is from single points on the deciding structures, at 520 eV with 2×2×2 k-points. Those runs were made earlier, and aren't among the times below.", "known_error": "It missed 20 measured barriers in covalent semiconductors by 0.11 eV on average (at worst 0.75 too low).", "barrier_eV": 0.67}, {"method": "HSE06", "program": "dft", "how": "r²SCAN's value, plus the change from r²SCAN to HSE06 in self-consistent single points, in 64 sites at 520 eV with 2×2×2 k-points.", "known_error": "It missed 20 measured barriers in covalent semiconductors by 0.14 eV on average (at worst 0.76 too low).", "barrier_eV": 0.71}, {"method": "RPA+ on r²SCAN's orbitals", "program": "dft", "how": "r²SCAN's value, plus the change from r²SCAN to exact exchange with random-phase correlation and a local short-range correction, evaluated once on r²SCAN's orbitals. That is for the whole cell of 64 sites at 500 eV, without the cores' correlation, at the one k-point (½, ½, 0).", "known_error": "It missed 19 measured barriers in covalent semiconductors by 0.11 eV on average (at worst 0.78 too low). Another k-point moved its change by up to 0.24 eV in a test with a small gap, and by 0.03 or less in four others.", "doubts": ["Some of these results are doubtful; see the notes after them."], "barrier_eV": 0.59, "each_run_with_its_scf": ["16.9 minutes on 32 vCPUs, with 18 GiB", "16.8 minutes on 32 vCPUs, with 18 GiB"], "notes_on_the_results": {"doubts": ["r²SCAN's gap at that k-point is only 0.30 eV in one structure, and the RPA is unsure at small gaps."]}}, {"method": "RPA+ on HSE06's orbitals", "program": "dft", "how": "HSE06's value, plus the change from HSE06 to exact exchange with random-phase correlation and a local short-range correction, evaluated once on HSE06's orbitals. That is for the whole cell of 64 sites at 500 eV, without the cores' correlation, at the one k-point (½, ½, 0).", "known_error": "It missed 20 measured barriers in covalent semiconductors by 0.11 eV on average (at worst 0.77 too low). Other k-points moved its change by up to 0.05 eV in five hops in Si and Ge.", "barrier_eV": 0.64, "each_run_with_its_scf": ["21.6 minutes on 32 vCPUs, with 24 GiB", "19.5 minutes on 32 vCPUs, with 24 GiB"]}, {"method": "CCSD(T) embedded in RPA+", "program": "dft", "how": "The value in RPA+ on HSE06's orbitals, plus the change when coupled cluster with singles, doubles and perturbative triples replaces it for 78 electrons on and around 1 P, 4 Si and 4 Ge, in the same cell and at the same k-point. It keeps about 8 to 11 virtual natural orbitals for each occupied one, with an MP2 correction for more. The rest of the crystal stays in RPA+.", "known_error": "It missed 20 measured barriers in covalent semiconductors by 0.11 eV on average (at worst 0.73 too low). A larger region or more virtual orbitals moved it by up to 0.03 eV in five simple closed-shell hops.", "doubts": ["Some of these results are doubtful; see the notes after them."], "barrier_eV": 0.62, "each_run_with_its_scf_and_rpa": ["73.1 minutes on 60 vCPUs, with 86 GiB", "44.8 minutes on 60 vCPUs, with 86 GiB"], "notes_on_the_results": {"doubts": ["The region's orbitals weren't clearly set apart from the rest in both structures, so the two regions may not be alike.", "The program warned of embedding_orbital_count_uncertain, as given below."]}}], "warnings_in_those_runs": {"correlation_precision": "With these settings, the correlated method runs partly below double precision.", "embedding_orbital_count_uncertain": "The ccsd_t region doesn't have a well-defined number of occupied orbitals, so its energy can jump between runs."}, "structures": {"about": "r²SCAN's places in the smaller cell, in Å, of the atoms near the change, at the minimum and then at the saddle, where like atoms are paired by nearness. The saddle needn't lie beside the minimum, so the arrows needn't show a single hop, and an atom's periodic image may be nearer to the guest than the place that is shown. A star marks CCSD(T)'s region.", "unit_cell_ang": [[5.545, 0.0, 0.0], [0.0, 5.545, 0.0], [0.0, 0.0, 5.545]], "supercell_ang": [[0.0, 0.0, 11.09], [11.09, 0.0, 0.0], [0.0, 11.09, 0.0]], "atoms": ["P* 0.00 0.00 0.00 → 0.57 0.12 -0.51", "Si* 1.92 0.91 -0.27 → 2.59 0.60 -0.03", "Ge* -0.09 -1.14 1.95 → 0.00 -0.79 1.53", "Ge* 3.18 -0.72 -1.42 → 3.46 -0.91 -1.53", "Ge* 3.08 2.06 1.44 → 3.21 2.16 1.54", "Ge* 0.38 2.25 -1.53 → 0.01 2.16 -1.42", "Si* 1.75 -2.18 2.88 → 1.70 -2.03 2.72", "Si* -1.19 0.64 2.99 → -1.18 0.72 2.88", "Si* -1.15 -2.16 0.06 → -1.23 -2.19 0.05", "Ge -2.51 -0.75 -1.36 → -2.52 -0.74 -1.37", "Si -1.06 0.67 -2.69 → -1.22 0.68 -2.82", "Si 1.68 -2.09 -2.70 → 1.70 -2.06 -2.69"]}, "run_times": ["r²SCAN single point, in the DFT code, 2 runs (65 atoms): 21 to 23 s each on 16 vCPUs (AMD EPYC).", "HSE06 single point, in the DFT code, 2 runs (65 atoms): 130 to 203 s each on 16 vCPUs (AMD EPYC).", "RPA+ single point on r²SCAN's orbitals, in the DFT code, 2 runs (65 atoms): 1,012 to 1,013 s each on 32 vCPUs (AMD EPYC).", "RPA+ single point on HSE06's orbitals, in the DFT code, 2 runs (65 atoms): 1,173 to 1,299 s each on 32 vCPUs (AMD EPYC).", "CCSD(T) within RPA+ single point on HSE06's orbitals, in the DFT code, 2 runs (65 atoms): 2,690 to 4,386 s each on 60 vCPUs (AMD EPYC, Intel Xeon)."]}